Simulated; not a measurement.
{"material": "R3m MoS₂(0001) on P6₃/mmc BN(0001)", "family": "junctions of semiconductors and insulators", "design": {"substrate": "BN", "film": "MoS2 R3m", "fit": 1}, "method": "One abrupt interface between two stoichiometric slabs in vacuum, at 0 K, with the film strained to the substrate. Indices are on the axes of each space group's standard setting. Each crystal was relaxed beforehand in r²SCAN+rVV10 in VASP. The learned potential PET-MAD ranked its faces and endings, and with D3 chose the arrangement, and but for magnetic metals and some other magnets set the film's thinning and inner displacements and each slab's far face, which DFT holds as they are. r²SCAN+rVV10 in our DFT code (PAW, 480 eV, dipole correction) relaxed up to 6 Å on each side of the interface, and the same atoms of each slab alone, for up to three pairs of endings. The values are those of the pair with the highest work of separation less the cost of its two cuts, which is the potential's less what the bare slabs gain in DFT. Band edges are those of the unstrained bulk crystals in HSE06, plus any spin–orbit shift from r²SCAN in VASP, lined up by the atoms' potentials in each slab's middle, and followed to the interface along any field there.", "check_against_measurements": {"summary": "The valence offsets were compared with published measurements on 103 pairs, whatever face was measured, and the conduction offsets on 40, many of them derived from measured gaps. They were 0.91 and 0.93 eV off (root mean square). Half of the valence offsets were within 0.38 eV, but 19 missed by over 1 eV, and the worst by 3.9 eV. Sorted afterwards, those with a face that is said to be made neutral by a partly filled plane, or with a warning of a field, did no better than predicting no change, and those with a gap of over 6 eV were about 1.2 eV off. The work and the dipole are unchecked. About a fifth of the library was added after this comparison: most of its magnets, ordered alloys and semimetals, every crystal of over 24 atoms, and those with Pr, Nd or a noble gas.", "properties": {"valence offset": {"bar": "missed, with a mean error in a change of 0.92 eV, against a bar of 0.35 and 1.76 for predicting no change", "least_change_taken_as_resolved": "0.95 eV"}, "conduction offset": {"bar": "missed, with a mean error in a change of 0.70 eV, against a bar of 0.35 and 1.42 for predicting no change", "least_change_taken_as_resolved": "0.95 eV"}}}, "known_limit": "Our DFT code often warns that a k-mesh, which is shifted off Γ, lacks the crystal's symmetry. For 107 bulk crystals with that warning, the HSE06 gaps were within 0.1 eV of VASP's. Its effect on the slabs is untested.", "warnings": ["Nothing tests how far the two crystals would react in time, or whether this interface could be grown. Other faces, endings or oxygen contents can give very different values."], "caution": "Some of these results are doubtful; see the notes after them.", "substrate": {"formula": "BN", "space_group": "P6_3/mmc", "lattice_lengths_A": [2.502, 2.502, 6.471], "face": "(0001)", "cells_in_the_ending": 1, "outer_planes_before_relaxing": "BN, BN at 3.2 Å", "on_the_relaxed_bare_face": "each element's outermost atom lies at a depth of 0.0 Å for B and 0.0 Å for N", "hse06_gap_eV": 5.52, "r2scan_rvv10_gap_without_spin_orbit_coupling_eV": 4.72, "spin_orbit_coupling_included": false, "bare_ionisation_energy_eV": 6.58, "bare_electron_affinity_eV": 1.07}, "film": {"formula": "MoS2", "space_group": "R3m", "lattice_lengths_A": [3.178, 3.178, 18.608], "face": "(0001)", "cells_in_the_ending": 1, "outer_planes_before_relaxing": "S, Mo at 1.6 Å", "on_the_relaxed_bare_face": "each element's outermost atom lies at a depth of 0.0 Å for S and 1.5 Å for Mo", "note": "The lattice lengths are the unstrained crystal's, and the bare levels the strained film's.", "hse06_gap_eV": 1.41, "r2scan_rvv10_gap_without_spin_orbit_coupling_eV": 1.02, "spin_orbit_coupling_included": true, "bare_ionisation_energy_eV": 5.93, "bare_electron_affinity_eV": 4.52}, "fit": "4 cells of MoS₂(0001) on 7 of BN(0001), with [11-20] along [5-4-10], in 38.0 Å² and 132 atoms; the film is strained by +4.2% and +4.2% in the plane and −1.8% along its normal", "values": {"valence_offset_eV": 0.89, "conduction_offset_eV": -3.22, "work_of_separation_J_per_m2": 0.34, "shortest_distance_across_A": 3.37, "interface_dipole_eV": 0.24, "alignment": "straddling (type I), with the lower conduction edge in MoS₂ and the higher valence edge in MoS₂"}, "standard_errors": {}, "definitions": {"valence_offset_eV": "The film's valence edge less the substrate's.", "conduction_offset_eV": "The film's conduction edge less the substrate's.", "work_of_separation_J_per_m2": "The energy to part the interface into two relaxed slabs, with the film still strained.", "shortest_distance_across_A": "The shortest distance between an atom of the substrate and one of the film.", "interface_dipole_eV": "How far joining raises the film's levels against the substrate's, from where a common vacuum level puts them."}, "search": ["the learned potential PET-MAD, with D3's dispersion, relaxed 32 placings, and has a work of separation of 0.38 J/m² for this one", "BN ends, before relaxing and in one cell of its face, in BN, BN at 3.2 Å", "MoS₂ ends, before relaxing and in one cell of its face, in S, Mo at 1.6 Å"], "other_endings": [], "bonding": "shortest distance across 3.37 Å (S–B, the film's atom first); contacts within 1.17 times their covalent radii and 0.7 Å of both atoms' shortest: none", "structure": {"cell_A": [[-1.251, 6.501, 0.0], [-5.005, -4.334, 0.0], [0.0, 0.0, 56.0]], "symbols": "B N B N B N B N B N B N B N B N B N B N B N B N B N B N B N B N B N B N B N B N B N B N B N B N B N B N B N B N B N B N B N B N B N B N B N B N B N B N B N B N B N B N S Mo S S Mo S S Mo S S Mo S S Mo S S Mo S S Mo S S Mo S S Mo S S Mo S S Mo S S Mo S S Mo S S Mo S S Mo S S Mo S", "substrate_atoms": 84, "positions_from_the_learned_potential_A": [[-3.74, -0.72, 7.43], [-2.49, -1.44, 7.43], [-2.51, -1.45, 10.75], [-3.76, -0.73, 10.75], [-3.75, -0.72, 14.12], [-2.5, -1.44, 14.12], [-2.5, -1.44, 17.36], [-3.75, -0.72, 17.36], [-3.75, -0.72, 20.72], [-2.5, -1.44, 20.72], [-2.51, -1.45, 24.03], [-3.76, -0.72, 24.02], [-4.99, 1.44, 7.43], [-3.74, 0.72, 7.43], [-3.76, 0.71, 10.75], [-5.01, 1.44, 10.75], [-5.0, 1.44, 14.12], [-3.75, 0.72, 14.12], [-3.75, 0.72, 17.36], [-5.0, 1.44, 17.36], [-5.0, 1.44, 20.72], [-3.75, 0.72, 20.71], [-3.76, 0.72, 24.02], [-5.02, 1.44, 24.02], [-2.49, 1.44, 7.43], [-1.23, 0.72, 7.43], [-1.26, 0.71, 10.75], [-2.51, 1.44, 10.75], [-2.5, 1.44, 14.12], [-1.25, 0.72, 14.12], [-1.25, 0.72, 17.36], [-2.5, 1.44, 17.36], [-2.5, 1.45, 20.72], [-1.25, 0.72, 20.72], [-1.26, 0.72, 24.02], [-2.51, 1.44, 24.0], [-3.74, 3.61, 7.43], [-2.49, 2.89, 7.43], [-2.51, 2.88, 10.75], [-3.76, 3.6, 10.75], [-3.75, 3.61, 14.12], [-2.5, 2.89, 14.12], [-2.5, 2.89, 17.36], [-3.75, 3.61, 17.36], [-3.75, 3.61, 20.72], [-2.5, 2.89, 20.72], [-2.51, 2.89, 24.02], [-3.77, 3.61, 24.02], [-4.99, -2.89, 7.43], [-4.99, 2.89, 7.43], [-5.01, 2.88, 10.75], [-5.01, -2.9, 10.75], [-5.0, -2.89, 14.12], [-5.0, 2.89, 14.12], [-5.0, 2.89, 17.36], [-5.0, -2.89, 17.36], [-5.0, -2.89, 20.72], [-5.0, 2.89, 20.72], [-5.02, 2.89, 24.03], [-5.02, -2.89, 24.03], [-1.23, 3.61, 7.43], [-4.99, -1.44, 7.43], [-5.01, -1.45, 10.75], [-1.26, 3.6, 10.75], [-1.25, 3.61, 14.12], [-5.0, -1.44, 14.12], [-5.0, -1.44, 17.36], [-1.25, 3.61, 17.36], [-1.25, 3.61, 20.72], [-5.0, -1.44, 20.72], [-5.02, -1.45, 24.03], [-1.26, 3.61, 24.03], [-1.23, -0.72, 7.43], [-1.23, 5.06, 7.43], [-1.26, 5.05, 10.75], [-1.26, -0.73, 10.75], [-1.25, -0.72, 14.12], [-1.25, 5.06, 14.12], [-1.25, 5.06, 17.36], [-1.25, -0.72, 17.36], [-1.25, -0.72, 20.72], [-1.25, 5.06, 20.72], [-1.26, 5.05, 24.03], [-1.26, -0.72, 24.03], [-4.96, -0.95, 48.57], [-4.33, 0.86, 47.05], [-4.96, -0.95, 45.53], [-1.83, 3.02, 42.52], [-1.21, 4.82, 41.0], [-1.83, 3.02, 39.48], [-1.21, 4.82, 36.43], [-4.96, -0.95, 34.91], [-1.2, 4.82, 33.39], [-4.96, -0.95, 30.38], [-4.34, 0.85, 28.86], [-4.96, -0.95, 27.34], [-5.58, 2.3, 48.57], [-3.71, -2.39, 47.05], [-5.58, 2.3, 45.53], [-1.21, -0.23, 42.52], [-0.58, 1.57, 41.0], [-1.2, -0.23, 39.48], [-0.58, 1.57, 36.43], [-5.59, 2.3, 34.91], [-0.58, 1.57, 33.39], [-5.58, 2.3, 30.38], [-3.71, -2.4, 28.86], [-5.59, 2.3, 27.34], [-2.45, 1.22, 48.57], [-1.83, 3.02, 47.05], [-2.45, 1.22, 45.53], [-4.33, 0.85, 42.52], [-3.71, 2.66, 41.0], [-4.33, 0.85, 39.48], [-3.71, 2.66, 36.43], [-2.46, 1.21, 34.91], [-3.71, 2.66, 33.39], [-2.46, 1.22, 30.38], [-1.83, 3.02, 28.86], [-2.46, 1.21, 27.34], [-3.08, 4.47, 48.57], [-1.2, -0.23, 47.05], [-3.08, 4.47, 45.53], [-3.71, -2.4, 42.52], [-3.08, -0.59, 41.0], [-3.71, -2.4, 39.48], [-3.08, -0.59, 36.43], [-3.08, 4.46, 34.91], [-3.08, -0.59, 33.39], [-3.08, 4.47, 30.38], [-1.21, -0.23, 28.86], [-3.08, 4.47, 27.34]], "relaxed_positions_A": [[-3.74, -0.72, 7.43], [-2.49, -1.44, 7.43], [-2.51, -1.45, 10.75], [-3.76, -0.73, 10.75], [-3.75, -0.72, 14.12], [-2.5, -1.44, 14.12], [-2.5, -1.44, 17.36], [-3.75, -0.72, 17.36], [-3.75, -0.72, 20.7], [-2.5, -1.44, 20.7], [-2.51, -1.45, 24.01], [-3.76, -0.72, 24.0], [-4.99, 1.44, 7.43], [-3.74, 0.72, 7.43], [-3.76, 0.71, 10.75], [-5.01, 1.44, 10.75], [-5.0, 1.44, 14.12], [-3.75, 0.72, 14.12], [-3.75, 0.72, 17.36], [-5.0, 1.44, 17.36], [-5.0, 1.45, 20.7], [-3.75, 0.72, 20.7], [-3.76, 0.72, 23.99], [-5.01, 1.44, 24.0], [-2.49, 1.44, 7.43], [-1.23, 0.72, 7.43], [-1.26, 0.71, 10.75], [-2.51, 1.44, 10.75], [-2.5, 1.44, 14.12], [-1.25, 0.72, 14.12], [-1.25, 0.72, 17.36], [-2.5, 1.44, 17.36], [-2.5, 1.45, 20.7], [-1.25, 0.72, 20.7], [-1.26, 0.72, 24.0], [-2.51, 1.44, 23.97], [-3.74, 3.61, 7.43], [-2.49, 2.89, 7.43], [-2.51, 2.88, 10.75], [-3.76, 3.6, 10.75], [-3.75, 3.61, 14.12], [-2.5, 2.89, 14.12], [-2.5, 2.89, 17.36], [-3.75, 3.61, 17.36], [-3.75, 3.61, 20.7], [-2.5, 2.89, 20.7], [-2.51, 2.89, 23.99], [-3.76, 3.61, 24.0], [-4.99, -2.89, 7.43], [-4.99, 2.89, 7.43], [-5.01, 2.88, 10.75], [-5.01, -2.9, 10.75], [-5.0, -2.89, 14.12], [-5.0, 2.89, 14.12], [-5.0, 2.89, 17.36], [-5.0, -2.89, 17.36], [-5.0, -2.89, 20.7], [-5.0, 2.89, 20.7], [-5.01, 2.89, 24.0], [-5.01, -2.89, 24.01], [-1.23, 3.61, 7.43], [-4.99, -1.44, 7.43], [-5.01, -1.45, 10.75], [-1.26, 3.6, 10.75], [-1.25, 3.61, 14.12], [-5.0, -1.44, 14.12], [-5.0, -1.44, 17.36], [-1.25, 3.61, 17.36], [-1.25, 3.61, 20.7], [-5.0, -1.44, 20.7], [-5.01, -1.45, 24.01], [-1.26, 3.61, 24.01], [-1.23, -0.72, 7.43], [-1.23, 5.06, 7.43], [-1.26, 5.05, 10.75], [-1.26, -0.73, 10.75], [-1.25, -0.72, 14.12], [-1.25, 5.06, 14.12], [-1.25, 5.06, 17.36], [-1.25, -0.72, 17.36], [-1.25, -0.72, 20.7], [-1.25, 5.06, 20.7], [-1.26, 5.05, 24.01], [-1.26, -0.72, 24.01], [-4.96, -0.95, 48.57], [-4.33, 0.86, 47.05], [-4.96, -0.95, 45.53], [-1.83, 3.02, 42.52], [-1.21, 4.83, 41.0], [-1.83, 3.02, 39.48], [-1.21, 4.83, 36.43], [-4.96, -0.95, 34.91], [-1.21, 4.83, 33.39], [-4.96, -0.95, 30.37], [-4.34, 0.85, 28.86], [-4.96, -0.95, 27.34], [-5.58, 2.3, 48.57], [-3.71, -2.39, 47.05], [-5.58, 2.3, 45.53], [-1.21, -0.23, 42.52], [-0.58, 1.58, 41.0], [-1.21, -0.23, 39.48], [-0.58, 1.58, 36.43], [-5.59, 2.3, 34.91], [-0.58, 1.58, 33.39], [-5.59, 2.3, 30.37], [-3.71, -2.4, 28.86], [-5.59, 2.3, 27.34], [-2.46, 1.22, 48.57], [-1.83, 3.03, 47.05], [-2.46, 1.22, 45.53], [-4.34, 0.85, 42.52], [-3.71, 2.66, 41.0], [-4.33, 0.85, 39.48], [-3.71, 2.66, 36.43], [-2.46, 1.21, 34.91], [-3.71, 2.66, 33.39], [-2.46, 1.22, 30.37], [-1.83, 3.02, 28.86], [-2.46, 1.21, 27.34], [-3.08, 4.47, 48.57], [-1.21, -0.23, 47.05], [-3.08, 4.47, 45.53], [-3.71, -2.4, 42.52], [-3.08, -0.59, 41.0], [-3.71, -2.4, 39.48], [-3.08, -0.59, 36.43], [-3.08, 4.47, 34.91], [-3.08, -0.59, 33.39], [-3.08, 4.47, 30.37], [-1.21, -0.23, 28.86], [-3.08, 4.47, 27.34]], "largest_force_eV_per_A": 0.027}, "notes_on_the_results": {"warnings": ["Alone, the slab of MoS₂ has states deep in its gap, as a face that isn't fully reconstructed does. Its bare levels, the dipole and the work may therefore be far from a real surface's, and so may the line-up where the crystals hardly bond."]}, "run_times": ["structure search with the learned potential PET-MAD and D3 (132 atoms): 417 s on 16 vCPUs (AMD EPYC).", "r²SCAN+rVV10 potentials and edges of a bulk crystal in our DFT code, 2 runs (3 to 4 atoms): 3 to 9 s each on 16 vCPUs (AMD EPYC).", "HSE06 band edges of a bulk crystal in our DFT code, 2 runs (3 to 4 atoms): 4 to 17 s each on 16 vCPUs (AMD EPYC).", "r²SCAN+rVV10 relaxation of a slab in our DFT code, 3 runs (48 to 132 atoms): 26 to 193 s each on 16 vCPUs (AMD EPYC, Intel Xeon).", "r²SCAN+rVV10 single point of a slab in our DFT code, 3 runs (48 to 132 atoms): 18 to 356 s each on 16 vCPUs (AMD EPYC)."]}